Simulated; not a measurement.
{"material": "amorphous Sr₄₇Si₃₇Ta₁₆ oxide", "family": "silicate, aluminate and oxynitride glasses", "design": {"Al": 0, "Mg": 0, "Sr": 47, "La": 0, "Y": 0, "Sc": 0, "Ta": 16, "Ti": 0, "nitrogen": 0}, "nominal_atomic_percent": {"Sr": 18.01, "Si": 14.18, "Ta": 6.13, "O": 61.69}, "method": "One small cell of this glass, which a learned potential quenched from the melt. r²SCAN in the DFT code relaxed the atoms without spin, in a cell whose volume the potential had set, and HSE06 was run on the result. A gap lies between a cell's highest filled and lowest empty levels at Γ, so tail and defect states count. The formation energy is from the elements' crystals and O₂ and N₂ molecules, with no correction. The quench is many orders of magnitude faster than any real melt's, and the glass has no hydrogen or pores, so a deposited film may be denser or lighter. This composition may crystallise or unmix when it is really melted.", "check_against_measurements": "None of these values has been checked against measurements.", "atoms_in_the_cell": {"O": 51, "Si": 11, "Sr": 14, "Ta": 6}, "shows_crystalline_order": false, "formation_energy_ev_per_atom": -3.143, "r2scan_gap_ev": 3.858, "hse06_gap_ev": 5.005, "relaxation": {"converged": true, "steps": 7, "energy_change_ev": -0.184, "largest_force_left_ev_per_angstrom": 0.061}, "structure_from_the_learned_potential": {"cubic_cell_side_angstrom": 10.741, "positions_angstrom": {"O": [[10.589, 1.24, 4.939], [6.174, 3.916, 4.751], [0.246, 6.876, 8.425], [3.457, 8.154, 7.225], [6.629, 6.32, 6.502], [6.672, 4.487, 10.023], [5.206, 10.126, 6.935], [0.761, 3.579, 5.472], [10.29, 2.206, 7.401], [1.124, 8.988, 0.071], [8.933, 8.386, 7.58], [5.78, 6.968, 9.494], [5.918, 4.293, 2.065], [8.739, 2.936, 5.262], [0.42, 5.507, 3.625], [9.926, 8.162, 1.89], [9.447, 10.423, 2.878], [4.042, 2.554, 6.978], [4.52, 0.012, 3.283], [8.446, 6.035, 8.768], [8.228, 1.846, 0.238], [6.848, 1.365, 3.526], [6.52, 10.305, 10.102], [9.881, 8.488, 4.634], [4.981, 2.444, 9.498], [0.677, 10.096, 8.353], [9.444, 8.009, 10.191], [1.193, 1.758, 1.814], [4.415, 8.589, 4.813], [4.652, 4.868, 8.128], [4.457, 2.543, 3.299], [9.279, 2.424, 2.683], [8.15, 0.203, 5.609], [2.543, 0.313, 9.919], [1.235, 9.226, 3.195], [2.63, 3.416, 9.057], [0.699, 6.456, 0.646], [3.898, 5.627, 0.53], [4.017, 5.186, 3.746], [2.668, 10.336, 5.944], [7.136, 6.623, 1.227], [6.57, 9.117, 3.32], [7.355, 1.629, 8.458], [10.552, 0.538, 10.47], [4.298, 8.35, 2.089], [5.444, 1.371, 1.179], [9.696, 5.297, 5.957], [7.271, 4.072, 7.308], [7.884, 5.956, 4.065], [10.423, 3.618, 0.269], [1.605, 6.086, 5.911]], "Si": [[0.002, 7.874, 0.467], [4.974, 9.114, 3.303], [0.461, 5.216, 5.197], [5.416, 1.295, 2.785], [5.13, 4.081, 3.488], [1.077, 10.361, 9.901], [10.395, 9.054, 3.247], [10.271, 2.582, 5.843], [9.471, 7.317, 8.642], [3.951, 9.381, 6.243], [4.122, 3.317, 8.382]], "Sr": [[2.048, 5.73, 9.472], [6.174, 1.677, 6.281], [1.956, 1.372, 7.528], [2.47, 6.743, 2.546], [3.146, 2.337, 0.489], [9.004, 3.556, 8.995], [7.566, 8.927, 1.153], [0.846, 8.359, 6.493], [9.066, 10.73, 8.061], [7.628, 8.37, 5.401], [9.35, 5.355, 2.099], [2.067, 0.628, 3.802], [4.01, 6.07, 5.964], [4.499, 9.161, 9.305]], "Ta": [[6.586, 1.416, 10.161], [7.798, 4.87, 5.519], [5.791, 5.554, 0.593], [8.737, 1.053, 4.05], [10.229, 2.001, 1.076], [6.541, 5.651, 8.347]]}}, "structure_relaxed_by_dft": {"cubic_cell_side_angstrom": 10.741, "positions_angstrom": {"O": [[10.574, 1.215, 4.919], [6.176, 3.922, 4.751], [0.239, 6.812, 8.449], [3.448, 8.148, 7.234], [6.639, 6.327, 6.524], [6.681, 4.494, 10.05], [5.162, 10.14, 6.968], [0.74, 3.582, 5.432], [10.321, 2.193, 7.374], [1.093, 9.015, 0.08], [8.973, 8.361, 7.553], [5.764, 6.933, 9.538], [5.932, 4.331, 2.053], [8.745, 2.919, 5.247], [0.347, 5.525, 3.613], [9.903, 8.158, 1.895], [9.477, 10.42, 2.923], [4.031, 2.581, 6.978], [4.522, 0.018, 3.31], [8.424, 6.061, 8.786], [8.236, 1.796, 0.295], [6.865, 1.348, 3.474], [6.535, 10.333, 10.073], [9.856, 8.428, 4.635], [5.0, 2.426, 9.467], [0.69, 10.066, 8.343], [9.442, 8.038, 10.179], [1.193, 1.741, 1.77], [4.447, 8.581, 4.834], [4.657, 4.873, 8.157], [4.486, 2.551, 3.276], [9.319, 2.442, 2.696], [8.139, 0.204, 5.594], [2.553, 0.286, 9.89], [1.222, 9.175, 3.208], [2.645, 3.413, 9.083], [0.694, 6.485, 0.655], [3.902, 5.719, 0.556], [4.015, 5.161, 3.734], [2.664, 10.317, 5.907], [7.086, 6.705, 1.261], [6.584, 9.155, 3.327], [7.42, 1.643, 8.482], [10.574, 0.595, 10.417], [4.293, 8.349, 2.129], [5.446, 1.332, 1.165], [9.667, 5.269, 5.966], [7.253, 4.066, 7.354], [7.85, 5.971, 4.111], [10.391, 3.635, 0.287], [1.588, 6.075, 5.881]], "Si": [[10.724, 7.893, 0.468], [4.985, 9.116, 3.324], [0.431, 5.211, 5.176], [5.415, 1.285, 2.769], [5.15, 4.085, 3.469], [1.07, 10.37, 9.885], [10.385, 9.002, 3.264], [10.282, 2.562, 5.813], [9.479, 7.31, 8.653], [3.938, 9.368, 6.246], [4.117, 3.327, 8.385]], "Sr": [[2.107, 5.762, 9.497], [6.161, 1.683, 6.333], [1.99, 1.345, 7.524], [2.473, 6.744, 2.526], [3.169, 2.298, 0.476], [9.063, 3.583, 8.94], [7.579, 8.988, 1.164], [0.835, 8.33, 6.501], [9.1, 10.713, 8.022], [7.602, 8.373, 5.396], [9.284, 5.391, 2.117], [2.039, 0.587, 3.762], [3.992, 6.035, 5.95], [4.52, 9.18, 9.282]], "Ta": [[6.626, 1.434, 10.153], [7.792, 4.854, 5.53], [5.786, 5.611, 0.592], [8.719, 1.046, 4.037], [10.226, 2.009, 1.08], [6.545, 5.646, 8.361]]}}, "run_times": ["a learned potential's quench at 7 K/ps in LAMMPS, 4 melts to a run, 4 runs (399 to 403 atoms): 3,798 to 4,725 s each on 4 vCPUs (AMD EPYC).", "a learned potential's quench of 6 small cells in LAMMPS (78 atoms): 138 s on 4 vCPUs (Intel Xeon).", "r²SCAN relaxation, 6 runs (78 to 84 atoms): 33 to 142 s each on 16 vCPUs (AMD EPYC, Intel Xeon).", "r²SCAN single point, 6 runs (78 to 84 atoms): 6 to 18 s each on 16 vCPUs (AMD EPYC, Intel Xeon).", "HSE06 single point, 6 runs (78 to 84 atoms): 13 to 56 s each on 16 vCPUs (AMD EPYC, Intel Xeon)."]}